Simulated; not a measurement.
{"material": "Pm-3m NiAl(111) on P6₃/mmc MoTe₂(0001)", "family": "metals on semiconductors and insulators", "design": {"substrate": "MoTe2", "film": "NiAl", "fit": 1}, "method": "One abrupt interface between two stoichiometric slabs in vacuum, at 0 K, with the film strained to the substrate. Indices are on the axes of each space group's standard setting. Each crystal was relaxed beforehand in r²SCAN+rVV10 in VASP. The learned potential PET-MAD ranked its faces and endings, and with D3 chose the arrangement, and but for magnetic metals and some other magnets set the film's thinning and inner displacements and each slab's far face, which DFT holds as they are. r²SCAN+rVV10 in our DFT code (PAW, 480 eV, dipole correction) relaxed up to 6 Å on each side of the interface, and the same atoms of each slab alone, for up to three pairs of endings. The values are those of the pair with the highest work of separation less the cost of its two cuts, which is the potential's less what the bare slabs gain in DFT. Band edges are those of the unstrained bulk crystals in HSE06, plus any spin–orbit shift from r²SCAN in VASP, lined up by the atoms' potentials in each slab's middle, and followed to the interface along any field there.", "check_against_measurements": {"summary": "The barriers were compared with published measurements on 249 pairs, whatever face was measured and with a pair's two barriers related by its measured gap, and were 0.45 eV off for electrons and 0.53 for holes (root mean square), with the largest misses on wide gaps. Their differences between two substrates under one metal beat predicting none, though for electrons only narrowly without the gaps of over 5 eV, but those between two metals on one substrate didn't: they were 0.44 eV off against 0.38, though 70% of those measured at 0.2 eV or more had the right sign. The works were compared with those of 62 pairs, mostly from liquid drops on ceramics or glass and then raised by 28% (the median by which the solid metals' calculated surface energies exceed their liquids' measured surface tensions), and were 0.76 J/m² too high on average, most of all on nitrides, SiC and diamond, and their differences were worse than predicting none (1.04 against 0.54 J/m²). The dipole is unchecked. Where two metals' barriers were calculated to differ by 0.65 eV or more, the measured difference was typically a third of that, so a ranking of metals is the calculation's, and may not hold in real contacts. The 25 electron barriers that were calculated at 0.6 eV or less, with 1.5 eV or more for holes, were 0.5 eV too low on average. About a fifth of the library was added after this comparison: most of its magnets, ordered alloys and semimetals, every crystal of over 24 atoms, and those with Pr, Nd or a noble gas. Eleven electron barriers with those metals, seven of them Cr's, were then 0.77 eV off, or 0.43 without Cr on BN, which was 2.2 eV too low. Three more were stopped unfinished.", "properties": {"electron barrier": {"bar": "missed, with an error in a change of substrate of 0.63 eV, against a bar of 0.40 and 1.31 for predicting no change", "least_change_taken_as_resolved": "0.65 eV"}, "hole barrier": {"bar": "missed, with an error in a change of substrate of 0.80 eV, against a bar of 0.40 and 1.71 for predicting no change", "least_change_taken_as_resolved": "0.8 eV"}}, "failed": {"a barrier's change between two metals on one substrate": "an error of 0.44 eV, against a bar of 0.40 and 0.38 for predicting no change", "work of separation": "an error in a change of 1.04 J/m², against a bar of 0.45 and 0.54 for predicting no change"}}, "known_limit": "Against measurements of liquid metals on crystals with a gap, this method's works of separation did worse than predicting no change. They are those of ideal, clean faces, and can be many times the measured ones, above all on diamond, SiC and nitrides.", "warnings": ["Nothing tests how far the two crystals would react in time, or whether this interface could be grown. Other faces, endings or oxygen contents can give very different values."], "substrate": {"formula": "MoTe2", "space_group": "P6_3/mmc", "lattice_lengths_A": [3.546, 3.546, 14.239], "face": "(0001)", "cells_in_the_ending": 1, "outer_planes_before_relaxing": "Te, Mo at 1.8 Å", "on_the_relaxed_bare_face": "each element's outermost atom lies at a depth of 0.0 Å for Te and 1.8 Å for Mo", "hse06_gap_eV": 1.21, "r2scan_rvv10_gap_without_spin_orbit_coupling_eV": 0.9, "spin_orbit_coupling_included": true, "bare_ionisation_energy_eV": 5.13, "bare_electron_affinity_eV": 3.92}, "film": {"formula": "NiAl", "space_group": "Pm-3m", "lattice_lengths_A": [2.857, 2.857, 2.857], "face": "(111)", "cells_in_the_ending": 1, "outer_planes_before_relaxing": "Ni, Al at 0.8 Å, Ni at 1.6 Å, Al at 2.5 Å", "on_the_relaxed_bare_face": "each element's outermost atom lies at a depth of 0.0 Å for Ni and 0.5 Å for Al", "note": "The lattice lengths are the unstrained crystal's, and the bare levels the strained film's.", "bare_work_function_eV": 4.42}, "fit": "3 cells of NiAl(111) on 4 of MoTe₂(0001), with [11-2] along [11-20], in 43.6 Å² and 90 atoms; the film is strained by +1.3% and +1.3% in the plane and −0.3% along its normal", "values": {"electron_barrier_eV": 0.38, "hole_barrier_eV": 0.83, "work_of_separation_J_per_m2": 1.08, "shortest_distance_across_A": 2.52, "interface_dipole_eV": 0.11}, "standard_errors": {}, "definitions": {"electron_barrier_eV": "The substrate's conduction edge less the Fermi level.", "hole_barrier_eV": "The Fermi level less the substrate's valence edge.", "work_of_separation_J_per_m2": "The energy to part the interface into two relaxed slabs, with the film still strained.", "shortest_distance_across_A": "The shortest distance between an atom of the substrate and one of the film.", "interface_dipole_eV": "How far joining raises the film's levels against the substrate's, from where a common vacuum level puts them."}, "search": ["the learned potential PET-MAD, with D3's dispersion, relaxed 32 placings of 2 pairs of endings, and has a work of separation of 1.28 J/m² for this one", "MoTe₂ ends, before relaxing and in one cell of its face, in Te, Mo at 1.8 Å", "NiAl ends, before relaxing and in one cell of its face, in Ni, Al at 0.8 Å, Ni at 1.6 Å, Al at 2.5 Å"], "other_endings": ["in the same DFT with NiAl ending in Al, Ni at 0.8 Å, Al at 1.6 Å, Ni at 2.5 Å, which ranks 0.42 J/m² behind: electron barrier 0.30 eV, hole barrier 0.91 eV, dipole +0.04 eV and work of separation 0.66 J/m², with a bare work function of 4.26 eV for NiAl and Al–Te nearest across (its joined cell's furthest atom, of Ni, moved 0.19 Å)"], "bonding": "shortest distance across 2.52 Å (Ni–Te, the film's atom first); contacts within 1.17 times their covalent radii and 0.7 Å of both atoms' shortest: Ni–Te 6.9 per nm² at 2.52–2.56 Å, Al–Te 2.3 per nm² at 2.91 Å", "structure": {"cell_A": [[7.092, 0.0, 0.0], [-3.546, 6.142, 0.0], [0.0, 0.0, 51.2]], "symbols": "Te Mo Te Te Mo Te Te Mo Te Te Mo Te Te Mo Te Te Mo Te Te Mo Te Te Mo Te Te Mo Te Te Mo Te Te Mo Te Te Mo Te Te Mo Te Te Mo Te Te Mo Te Te Mo Te Al Ni Al Ni Al Ni Al Ni Al Ni Al Ni Al Ni Al Ni Al Ni Al Ni Al Ni Al Ni Al Ni Al Ni Al Ni Al Ni Al Ni Al Ni Al Ni Al Ni Al Ni", "substrate_atoms": 48, "positions_from_the_learned_potential_A": [[1.77, 1.02, 6.83], [-0.01, 2.05, 8.62], [1.77, 1.02, 10.41], [0.0, 2.05, 13.89], [1.77, 1.02, 15.68], [0.0, 2.05, 17.48], [1.77, 1.02, 21.01], [0.0, 2.05, 22.8], [1.77, 1.02, 24.6], [-0.02, 2.04, 28.09], [1.75, 1.06, 29.88], [-0.05, 2.05, 31.68], [-0.0, 4.09, 6.83], [-1.78, 5.12, 8.62], [-0.01, 4.09, 10.41], [-1.77, 5.12, 13.89], [0.0, 4.09, 15.68], [-1.77, 5.12, 17.48], [0.0, 4.09, 21.01], [-1.77, 5.12, 22.8], [0.0, 4.09, 24.6], [-1.74, 5.15, 28.09], [0.02, 4.09, 29.88], [-1.71, 5.17, 31.67], [5.31, 1.02, 6.83], [3.54, 2.05, 8.62], [5.31, 1.02, 10.41], [3.55, 2.05, 13.89], [5.32, 1.02, 15.68], [3.55, 2.05, 17.48], [5.32, 1.02, 21.01], [3.55, 2.05, 22.8], [5.32, 1.02, 24.6], [3.56, 2.05, 28.1], [5.32, 0.98, 29.88], [3.55, 2.05, 31.67], [3.54, 4.09, 6.83], [1.77, 5.12, 8.62], [3.54, 4.09, 10.41], [1.77, 5.12, 13.89], [3.55, 4.09, 15.68], [1.77, 5.12, 17.48], [3.55, 4.09, 21.01], [1.77, 5.12, 22.8], [3.55, 4.09, 24.6], [1.81, 5.09, 28.09], [3.6, 4.11, 29.88], [1.82, 5.05, 31.69], [-3.43, 6.06, 44.37], [-1.06, 6.06, 43.59], [-2.25, 4.02, 42.91], [-3.43, 6.06, 41.96], [-1.06, 6.06, 41.18], [-2.25, 4.01, 40.37], [-3.43, 6.06, 39.53], [-1.06, 6.06, 38.72], [-2.25, 4.01, 37.89], [-3.43, 6.05, 37.11], [-1.07, 6.06, 36.29], [-2.27, 3.99, 35.41], [-3.43, 6.06, 34.62], [-1.09, 6.0, 33.98], [3.66, 1.97, 44.37], [-1.06, 1.97, 43.59], [1.3, 6.06, 42.91], [3.66, 1.97, 41.96], [-1.06, 1.97, 41.18], [1.3, 6.06, 40.37], [3.66, 1.97, 39.53], [-1.07, 1.96, 38.73], [1.3, 6.06, 37.89], [3.66, 1.97, 37.11], [-1.07, 1.96, 36.3], [1.28, 6.08, 35.4], [3.66, 1.96, 34.59], [-0.99, 1.98, 33.99], [0.12, 4.02, 44.37], [2.48, 4.02, 43.59], [1.3, 1.97, 42.91], [0.12, 4.01, 41.96], [2.48, 4.01, 41.18], [1.3, 1.97, 40.37], [0.12, 4.01, 39.53], [2.48, 4.01, 38.72], [1.3, 1.96, 37.89], [0.12, 4.01, 37.11], [2.48, 4.01, 36.28], [1.33, 1.97, 35.41], [0.11, 4.01, 34.63], [2.44, 4.06, 33.96]], "relaxed_positions_A": [[1.77, 1.02, 6.83], [-0.01, 2.05, 8.62], [1.77, 1.02, 10.41], [0.0, 2.05, 13.89], [1.77, 1.02, 15.68], [0.0, 2.05, 17.48], [1.77, 1.02, 21.01], [0.0, 2.05, 22.8], [1.77, 1.02, 24.6], [-0.02, 2.03, 28.08], [1.77, 1.06, 29.87], [-0.06, 2.04, 31.66], [-0.0, 4.09, 6.83], [-1.78, 5.12, 8.62], [-0.01, 4.09, 10.41], [-1.77, 5.12, 13.89], [0.0, 4.09, 15.68], [-1.77, 5.12, 17.48], [0.0, 4.09, 21.01], [-1.77, 5.12, 22.8], [0.0, 4.09, 24.6], [-1.72, 5.14, 28.08], [0.03, 4.08, 29.86], [-1.69, 5.18, 31.67], [5.31, 1.02, 6.83], [3.54, 2.05, 8.62], [5.31, 1.02, 10.41], [3.55, 2.05, 13.89], [5.32, 1.02, 15.68], [3.55, 2.05, 17.48], [5.32, 1.02, 21.01], [3.55, 2.05, 22.8], [5.32, 1.02, 24.6], [3.57, 2.04, 28.08], [5.3, 0.96, 29.87], [3.56, 2.04, 31.67], [3.54, 4.09, 6.83], [1.77, 5.12, 8.62], [3.54, 4.09, 10.41], [1.77, 5.12, 13.89], [3.55, 4.09, 15.68], [1.77, 5.12, 17.48], [3.55, 4.09, 21.01], [1.77, 5.12, 22.8], [3.55, 4.09, 24.6], [1.82, 5.07, 28.08], [3.64, 4.08, 29.87], [1.84, 5.03, 31.67], [-3.43, 6.07, 44.39], [-1.07, 6.07, 43.61], [-2.25, 4.02, 42.93], [-3.44, 6.07, 41.98], [-1.07, 6.07, 41.2], [-2.25, 4.02, 40.39], [-3.43, 6.07, 39.55], [-1.07, 6.07, 38.73], [-2.25, 4.02, 37.91], [-3.44, 6.06, 37.1], [-1.07, 6.07, 36.3], [-2.28, 4.0, 35.44], [-3.44, 6.07, 34.62], [-1.11, 6.0, 33.99], [3.66, 1.98, 44.39], [-1.07, 1.97, 43.61], [1.29, 6.07, 42.93], [3.66, 1.97, 41.98], [-1.07, 1.97, 41.2], [1.29, 6.07, 40.39], [3.66, 1.97, 39.55], [-1.07, 1.97, 38.73], [1.29, 6.07, 37.91], [3.65, 1.97, 37.1], [-1.08, 1.97, 36.31], [1.28, 6.09, 35.43], [3.65, 1.97, 34.58], [-1.0, 1.99, 33.99], [0.11, 4.02, 44.39], [2.48, 4.02, 43.61], [1.29, 1.97, 42.93], [0.11, 4.02, 41.98], [2.48, 4.02, 41.2], [1.29, 1.97, 40.39], [0.11, 4.02, 39.55], [2.48, 4.02, 38.73], [1.29, 1.97, 37.91], [0.11, 4.01, 37.11], [2.47, 4.02, 36.29], [1.32, 1.97, 35.44], [0.1, 4.02, 34.65], [2.41, 4.07, 33.97]], "largest_force_eV_per_A": 0.042}, "run_times": ["structure search with the learned potential PET-MAD and D3 (90 atoms): 87 s on 16 vCPUs (AMD EPYC).", "r²SCAN+rVV10 potentials and edges of a bulk crystal in our DFT code (6 atoms): 4 s on 16 vCPUs (AMD EPYC).", "HSE06 band edges of a bulk crystal in our DFT code (6 atoms): 31 s on 16 vCPUs (Intel Xeon).", "r²SCAN+rVV10 relaxation of a slab in our DFT code, 5 runs (42 to 90 atoms): 88 to 488 s each on 16 vCPUs (Intel Xeon).", "r²SCAN+rVV10 single point of a slab in our DFT code, 5 runs (42 to 90 atoms): 31 to 382 s each on 16 vCPUs (AMD EPYC, Intel Xeon)."]}